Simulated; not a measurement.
{"formula": "CuCr4Se8", "space_group": "F-43m", "property": "magnetic ground state among collinear orders", "method": {"name": "r²SCAN", "program": "dft", "known_error": "On metals of V to Ni other than oxides and halides in our tests, it told rightly whether a magnet has a net moment or is an antiferromagnet in 82 of 96, made strong magnets' net moments 14% too large on average, and gave moments to 13 of 22 that have no magnetic order. Its competing phases and elements may have used any of our builds. Put on one zero, their energies agreed within 0.13 meV per atom in nine of ten, but about one magnetic run in fifty ended in another state."}, "notes": ["The moments are spins alone, and a site's is that within a sphere whose radius is about 0.4 of its atom's shortest bond.", "A label such as Se1 counts that element's sites, in the structure's order.", "The polarisation is averaged over about 0.1 eV.", "Moments that are too large can reverse the polarisation's sign, as they do in iron.", "In our tests r²SCAN made most magnetic metals' net moments too large, a few by over half. A weak moment can be several times too large, and even a large one may not be real.", "Without a U, r²SCAN can turn an insulating sulfide or selenide with moments into a metal, as r²SCAN did GaV₄S₈ in our tests, though most such metals had no gap in HSE06 either."], "caution": "Some of these results are doubtful; see the notes after them.", "structure": {"cell": {"a": 10.24}, "sites": [["Cu", "4a", 0, 0, 0], ["Cr", "16e", 0.3808, 0.3808, 0.3808], ["Se", "16e", 0.1325, 0.1325, 0.1325], ["Se", "16e", 0.6226, 0.6226, 0.6226]], "relaxed_in": "r²SCAN", "starting_structure": "a guess, made by putting other elements into a known structure and scaling its cell"}, "values": {"magnetic_order": "ferromagnetic", "kind_of_order_is_decided_in_this_method": true, "net_moment_μB_per_formula_unit": 10.1, "magnetisation_T": 0.44, "site_moments_μB": {"Cu": -0.13, "Cr": 2.76, "Se1": -0.15, "Se2": -0.2}, "spin_polarisation_at_fermi_level_percent": 33, "list_of_orders": [{"order": "parallel spins", "energy_meV_per_magnetic_atom": 0}, {"order": "spins opposed in half of the Cr–Cr pairs at 3.45 Å, none at 3.79 Å and half at 6.27 Å", "energy_meV_per_magnetic_atom": 56}, {"order": "spins opposed in none of the Cr–Cr pairs at 3.45 Å, 2/3 at 3.79 Å and 2/3 at 6.27 Å", "energy_meV_per_magnetic_atom": 65}, {"order": "spins opposed in 2/3 of the Cr–Cr pairs at 3.45 Å, none at 3.79 Å and 2/3 at 6.27 Å", "energy_meV_per_magnetic_atom": 66}]}, "ground_state": {"method": "r²SCAN", "program": "dft", "energy_above_hull_meV_per_atom": 22}, "notes_on_the_results": {"notes": ["By their coarse meshes of k-points, the list's energies can be several meV off.", "This is the lowest state found from seven collinear starts. The list's distances and energies, per Cr, are from rougher runs with fewer k-points, on the structure relaxed from parallel spins. With the two compared states relaxed and with the full k-points, the best other state lies 53 meV per Cr higher. The list leaves out further states, from +97 up."]}}